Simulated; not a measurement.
{"formula": "TaPd5Cu2", "space_group": "I4/mmm", "property": "Bader charges", "method": {"name": "r²SCAN, with Bader's analysis of the density", "program": "our DFT code", "known_error": "In our tests on over 100 crystals, our DFT code's and VASP's mean charges of an element differed by 0.01 e in the median, and by about 0.3 e at most, in perchlorates, where our DFT code's match a calculation with all the electrons."}, "notes": ["A Bader charge is not an oxidation state: in a salt it's usually smaller, and in an alloy it also counts how the atoms share the space.", "Our own script averages the atoms' charges, and gives any maximum of the density on a bond between two like atoms of a non-metal or metalloid to those atoms.", "Electrons between the atoms, as in an electride, count as an atom's unless the density has a maximum there.", "The values leave out spin–orbit coupling."], "structure": {"cell": {"a": 3.961, "c": 14.518}, "sites": [["Ta", "2a", 0, 0, 0], ["Pd", "2b", 0, 0, 0.5], ["Pd", "8g", 0, 0.5, 0.1303], ["Cu", "4e", 0, 0, 0.2526]], "relaxed_in": "r²SCAN", "starting_structure": "a guess, made by putting other elements into another crystal's structure, and relaxing or resizing it with learned potentials"}, "values": {"mean_charges_e": {"Ta": 1.63, "Pd": -0.4, "Cu": 0.19}, "mean_basin_volumes_Å3": {"Ta": 12.8, "Pd": 15.6, "Cu": 11.4}}, "ground_state": {"method": "r²SCAN", "program": "our DFT code", "energy_above_hull_meV_per_atom": 0, "magnetic_order": "none"}, "run_times": {"this_property": ["Our DFT code, r²SCAN single point with Bader charges (8 atoms, 800 k-points): 22 s on 4 vCPUs (AMD EPYC)."]}}